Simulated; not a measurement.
{"material": "amorphous Si₆₇Y₁₂Al₁₁La₁₀ oxynitride with 11% N", "family": "silicate, aluminate and oxynitride glasses", "design": {"Al": 11, "Mg": 0, "Sr": 0, "La": 10, "Y": 12, "Sc": 0, "Ta": 0, "Ti": 0, "nitrogen": 11}, "nominal_atomic_percent": {"Si": 24.46, "Y": 4.38, "Al": 4.02, "La": 3.65, "O": 56.51, "N": 6.98}, "method": "One small cell of this glass, which a learned potential quenched from the melt. r²SCAN in the DFT code relaxed the atoms without spin, in a cell whose volume the potential had set, and HSE06 was run on the result. A gap lies between a cell's highest filled and lowest empty levels at Γ, so tail and defect states count. The formation energy is from the elements' crystals and O₂ and N₂ molecules, with no correction. The quench is many orders of magnitude faster than any real melt's, and the glass has no hydrogen or pores, so a deposited film may be denser or lighter. This composition may crystallise, unmix or lose nitrogen when it is really melted.", "check_against_measurements": "None of these values has been checked against measurements.", "atoms_in_the_cell": {"Al": 4, "La": 3, "N": 6, "O": 46, "Si": 20, "Y": 3}, "shows_crystalline_order": false, "formation_energy_ev_per_atom": -2.856, "r2scan_gap_ev": 3.788, "hse06_gap_ev": 4.794, "relaxation": {"converged": true, "steps": 8, "energy_change_ev": -0.135, "largest_force_left_ev_per_angstrom": 0.027}, "structure_from_the_learned_potential": {"cubic_cell_side_angstrom": 10.425, "positions_angstrom": {"Al": [[2.129, 1.276, 7.056], [4.444, 3.7, 4.009], [7.268, 10.159, 6.615], [3.705, 4.946, 6.75]], "La": [[1.683, 2.209, 3.655], [5.898, 5.996, 8.947], [8.205, 0.896, 3.835]], "N": [[8.932, 10.314, 6.147], [0.582, 9.611, 0.613], [9.166, 5.73, 5.193], [0.0, 6.89, 10.188], [9.704, 1.883, 7.984], [1.905, 8.274, 8.878]], "O": [[4.569, 7.639, 9.31], [3.47, 3.912, 5.399], [6.59, 1.924, 1.913], [8.171, 3.925, 3.216], [4.034, 10.081, 8.57], [5.566, 5.09, 3.916], [1.632, 8.547, 4.147], [9.006, 2.961, 5.452], [2.516, 5.985, 7.393], [1.047, 2.18, 5.951], [4.945, 5.15, 0.774], [6.94, 7.188, 2.189], [8.544, 8.856, 3.641], [0.33, 3.9, 3.778], [8.446, 0.226, 0.989], [0.108, 4.384, 7.066], [9.702, 9.377, 8.73], [3.602, 3.057, 0.139], [4.602, 1.849, 3.919], [4.064, 9.714, 4.38], [0.082, 6.327, 2.423], [5.96, 0.364, 0.05], [5.174, 5.959, 6.384], [7.867, 2.344, 9.967], [2.076, 7.735, 1.555], [3.439, 3.776, 2.57], [6.172, 0.493, 5.515], [2.9, 8.373, 6.403], [0.396, 7.174, 6.697], [3.905, 7.102, 4.323], [4.345, 4.275, 8.27], [6.43, 7.64, 4.696], [9.79, 4.174, 9.678], [2.499, 2.34, 8.348], [1.087, 10.36, 7.256], [3.573, 1.05, 6.179], [8.841, 6.076, 8.049], [5.172, 1.95, 8.665], [10.377, 1.84, 0.211], [6.617, 10.054, 8.151], [10.255, 0.948, 2.674], [3.432, 9.49, 0.461], [2.141, 5.27, 0.81], [6.308, 9.741, 2.9], [7.806, 5.694, 10.366], [2.485, 0.181, 2.376]], "Si": [[0.363, 8.546, 9.647], [3.519, 4.423, 1.067], [10.155, 2.858, 6.635], [9.927, 0.096, 7.497], [9.263, 5.73, 9.635], [9.453, 2.591, 9.525], [1.06, 6.486, 1.172], [5.319, 6.453, 4.836], [3.856, 2.881, 8.96], [2.073, 9.357, 1.418], [7.251, 1.282, 0.607], [5.432, 0.383, 8.894], [10.071, 0.52, 1.115], [1.92, 7.459, 7.349], [3.08, 8.444, 4.789], [3.461, 8.781, 9.382], [9.284, 4.26, 4.329], [7.031, 8.336, 3.284], [4.619, 0.662, 5.093], [9.815, 5.817, 6.729]], "Y": [[6.907, 5.113, 1.935], [4.723, 0.429, 2.024], [10.176, 7.53, 4.156]]}}, "structure_relaxed_by_dft": {"cubic_cell_side_angstrom": 10.425, "positions_angstrom": {"Al": [[2.144, 1.284, 7.056], [4.455, 3.719, 4.007], [7.277, 10.21, 6.621], [3.717, 4.959, 6.735]], "La": [[1.678, 2.258, 3.636], [5.898, 6.032, 8.914], [8.183, 0.958, 3.818]], "N": [[8.947, 10.322, 6.189], [0.576, 9.593, 0.653], [9.169, 5.724, 5.171], [10.41, 6.871, 10.204], [9.751, 1.876, 8.0], [1.886, 8.266, 8.888]], "O": [[4.579, 7.689, 9.26], [3.468, 3.933, 5.38], [6.552, 1.922, 1.891], [8.113, 3.875, 3.244], [3.957, 10.135, 8.633], [5.573, 5.112, 3.901], [1.643, 8.551, 4.1], [8.993, 2.954, 5.481], [2.535, 5.976, 7.424], [1.048, 2.176, 5.936], [4.947, 5.191, 0.745], [7.056, 7.167, 2.227], [8.536, 8.913, 3.656], [0.27, 3.85, 3.754], [8.442, 0.259, 1.047], [0.109, 4.379, 7.066], [9.7, 9.377, 8.758], [3.625, 3.075, 0.104], [4.626, 1.85, 3.918], [4.061, 9.725, 4.422], [0.059, 6.277, 2.418], [5.968, 0.374, 0.018], [5.181, 5.981, 6.376], [7.898, 2.332, 9.973], [2.057, 7.693, 1.548], [3.489, 3.775, 2.543], [6.198, 0.514, 5.487], [2.869, 8.35, 6.397], [0.407, 7.148, 6.69], [3.899, 7.111, 4.325], [4.382, 4.288, 8.251], [6.431, 7.654, 4.693], [9.793, 4.173, 9.686], [2.498, 2.381, 8.328], [1.108, 10.364, 7.284], [3.624, 1.09, 6.218], [8.837, 6.07, 8.037], [5.172, 1.954, 8.624], [10.39, 1.816, 0.224], [6.529, 10.012, 8.105], [10.264, 0.941, 2.702], [3.426, 9.431, 0.499], [2.13, 5.239, 0.825], [6.272, 9.699, 2.872], [7.788, 5.667, 10.333], [2.495, 0.159, 2.393]], "Si": [[0.35, 8.533, 9.681], [3.539, 4.432, 1.043], [10.167, 2.851, 6.644], [9.954, 0.091, 7.525], [9.25, 5.721, 9.62], [9.494, 2.586, 9.532], [1.048, 6.446, 1.182], [5.317, 6.472, 4.828], [3.864, 2.901, 8.924], [2.063, 9.322, 1.469], [7.25, 1.284, 0.598], [5.394, 0.383, 8.88], [10.075, 0.516, 1.146], [1.919, 7.435, 7.356], [3.067, 8.446, 4.788], [3.436, 8.786, 9.395], [9.237, 4.232, 4.341], [7.056, 8.338, 3.294], [4.628, 0.677, 5.1], [9.815, 5.805, 6.709]], "Y": [[6.916, 5.119, 1.926], [4.722, 0.417, 2.005], [10.17, 7.532, 4.124]]}}, "run_times": ["a learned potential's quench at 7 K/ps in LAMMPS, 4 melts to a run, 4 runs (400 atoms): 3,786 to 3,868 s each on 4 vCPUs (AMD EPYC).", "a learned potential's quench of 6 small cells in LAMMPS (82 atoms): 195 s on 4 vCPUs (AMD EPYC).", "r²SCAN relaxation, 6 runs (77 to 82 atoms): 39 to 63 s each on 16 vCPUs (Intel Xeon).", "r²SCAN single point, 6 runs (77 to 82 atoms): 9 to 17 s each on 16 vCPUs (Intel Xeon).", "HSE06 single point, 6 runs (77 to 82 atoms): 22 to 28 s each on 16 vCPUs (Intel Xeon)."]}